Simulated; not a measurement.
{"material": "P4₂/mnm TiO₂(101) on Pnma PbBr₂(001)", "family": "junctions of semiconductors and insulators", "design": {"substrate": "PbBr2", "film": "TiO2", "fit": 1}, "method": "One abrupt interface between two stoichiometric slabs in vacuum, at 0 K, with the film strained to the substrate. Indices are on the axes of each space group's standard setting. Each crystal was relaxed beforehand in r²SCAN+rVV10 in VASP. The learned potential PET-MAD ranked its faces and endings, and with D3 chose the arrangement, and but for magnetic metals and some other magnets set the film's thinning and inner displacements and each slab's far face, which DFT holds as they are. r²SCAN+rVV10 in our DFT code (PAW, 480 eV, dipole correction) relaxed up to 6 Å on each side of the interface, and the same atoms of each slab alone, for up to three pairs of endings. The values are those of the pair with the highest work of separation less the cost of its two cuts, which is the potential's less what the bare slabs gain in DFT. Band edges are those of the unstrained bulk crystals in HSE06, plus any spin–orbit shift, lined up by the atoms' potentials in each slab's middle, and followed to the interface along any field there. The spin–orbit shifts of PbBr₂ are HSE06's own, on that build. They're how far the whole zone's edges move, against the mean potential, when the coupling is turned on.", "check_against_measurements": {"summary": "The valence offsets were compared with published measurements on 103 pairs, whatever face was measured, and the conduction offsets on 40, many of them derived from measured gaps. They were 0.91 and 0.93 eV off (root mean square). Half of the valence offsets were within 0.38 eV, but 19 missed by over 1 eV, and the worst by 3.9 eV. Sorted afterwards, those with a face that is said to be made neutral by a partly filled plane, or with a warning of a field, did no better than predicting no change, and those with a gap of over 6 eV were about 1.2 eV off. The work and the dipole are unchecked. About a fifth of the library was added after this comparison: most of its magnets, ordered alloys and semimetals, every crystal of over 24 atoms, and those with Pr, Nd or a noble gas.", "properties": {"valence offset": {"bar": "missed, with a mean error in a change of 0.92 eV, against a bar of 0.35 and 1.76 for predicting no change", "least_change_taken_as_resolved": "0.95 eV"}, "conduction offset": {"bar": "missed, with a mean error in a change of 0.70 eV, against a bar of 0.35 and 1.42 for predicting no change", "least_change_taken_as_resolved": "0.95 eV"}}}, "warnings": ["Nothing tests how far the two crystals would react in time, or whether this interface could be grown. Other faces, endings or oxygen contents can give very different values."], "caution": "Some of these results are doubtful; see the notes after them.", "substrate": {"formula": "PbBr2", "space_group": "Pnma", "lattice_lengths_A": [8.011, 4.732, 9.574], "face": "(001)", "cells_in_the_ending": 1, "outer_planes_before_relaxing": "Br, PbBr at 0.7 Å, PbBr at 2.4 Å", "on_the_relaxed_bare_face": "each element's outermost atom lies at a depth of 0.0 Å for Br and 0.9 Å for Pb", "hse06_gap_eV": 3.39, "r2scan_rvv10_gap_without_spin_orbit_coupling_eV": 3.55, "spin_orbit_coupling_included": true, "bare_ionisation_energy_eV": 6.88, "bare_electron_affinity_eV": 3.48}, "film": {"formula": "TiO2", "space_group": "P4_2/mnm", "lattice_lengths_A": [4.587, 4.587, 2.957], "face": "(101)", "cells_in_the_ending": 1, "outer_planes_before_relaxing": "O₂, Ti₂ at 0.8 Å, O₂ at 1.5 Å, O₂ at 2.5 Å", "on_the_relaxed_bare_face": "each element's outermost atom lies at a depth of 0.0 Å for O and 0.8 Å for Ti", "note": "The lattice lengths are the unstrained crystal's, and the bare levels the strained film's.", "hse06_gap_eV": 3.37, "r2scan_rvv10_gap_without_spin_orbit_coupling_eV": 2.21, "spin_orbit_coupling_included": false, "bare_ionisation_energy_eV": 7.43, "bare_electron_affinity_eV": 4.06}, "fit": "3 cells of TiO₂(101) on 2 of PbBr₂(001), with [010] along [010], in 75.8 Å² and 192 atoms; the film is strained by +3.1% and −2.2% in the plane and −0.3% along its normal", "values": {"valence_offset_eV": -0.36, "conduction_offset_eV": -0.38, "work_of_separation_J_per_m2": 0.48, "shortest_distance_across_A": 2.67, "interface_dipole_eV": 0.2, "alignment": "staggered (type II), with the lower conduction edge in TiO₂ and the higher valence edge in PbBr₂"}, "standard_errors": {}, "definitions": {"valence_offset_eV": "The film's valence edge less the substrate's.", "conduction_offset_eV": "The film's conduction edge less the substrate's.", "work_of_separation_J_per_m2": "The energy to part the interface into two relaxed slabs, with the film still strained.", "shortest_distance_across_A": "The shortest distance between an atom of the substrate and one of the film.", "interface_dipole_eV": "How far joining raises the film's levels against the substrate's, from where a common vacuum level puts them."}, "search": ["the learned potential PET-MAD, with D3's dispersion, relaxed 32 placings, and has a work of separation of 0.50 J/m² for this one", "PbBr₂ ends, before relaxing and in one cell of its face, in Br, PbBr at 0.7 Å, PbBr at 2.4 Å", "TiO₂ ends, before relaxing and in one cell of its face, in O₂, Ti₂ at 0.8 Å, O₂ at 1.5 Å, O₂ at 2.5 Å"], "other_endings": [], "bonding": "shortest distance across 2.67 Å (O–Pb, the film's atom first); contacts within 1.17 times their covalent radii and 0.7 Å of both atoms' shortest: Ti–Br 2.6 per nm² at 2.77 Å", "structure": {"cell_A": [[4.732, 0.0, 0.0], [0.0, 16.021, 0.0], [0.0, 0.0, 51.2]], "symbols": "Br Pb Br Br Pb Br Br Pb Br Br Pb Br Br Pb Br Br Pb Br Br Pb Br Br Pb Br Br Pb Br Br Pb Br Br Pb Br Br Pb Br Br Pb Br Br Pb Br Br Pb Br Br Pb Br O O Ti Ti O O O O Ti Ti O O O O Ti Ti O O O O Ti Ti O O O O Ti Ti O O O O Ti Ti O O O O Ti Ti O O O O Ti Ti O O O O Ti Ti O O O O Ti Ti O O O O Ti Ti O O O O Ti Ti O O O O Ti Ti O O O O Ti Ti O O O O Ti Ti O O O O Ti Ti O O O O Ti Ti O O O O Ti Ti O O O O Ti Ti O O O O Ti Ti O O O O Ti Ti O O O O Ti Ti O O O O Ti Ti O O O O Ti Ti O O", "substrate_atoms": 48, "positions_from_the_learned_potential_A": [[3.55, 15.86, 6.53], [1.19, 6.07, 7.47], [1.18, 2.74, 7.17], [3.55, 4.97, 8.95], [3.54, 1.81, 8.78], [1.18, 7.79, 9.73], [1.18, 3.86, 11.42], [3.55, 5.88, 12.1], [3.55, 1.14, 12.22], [1.18, 6.87, 13.72], [1.18, 2.13, 13.85], [3.55, 4.15, 14.53], [3.55, 0.14, 16.21], [1.18, 6.14, 16.89], [1.18, 2.87, 17.01], [3.55, 5.14, 18.51], [3.55, 1.88, 18.63], [1.18, 7.87, 19.24], [1.22, 3.61, 20.98], [3.64, 5.72, 21.67], [3.51, 0.87, 21.77], [1.26, 6.6, 23.21], [1.1, 1.82, 23.49], [3.61, 3.78, 24.15], [3.55, 7.85, 6.53], [1.19, 14.08, 7.47], [1.18, 10.75, 7.17], [3.55, 12.98, 8.95], [3.54, 9.82, 8.78], [1.18, 15.8, 9.73], [1.18, 11.87, 11.42], [3.55, 13.89, 12.1], [3.55, 9.15, 12.22], [1.18, 14.88, 13.72], [1.18, 10.14, 13.85], [3.55, 12.16, 14.53], [3.55, 8.15, 16.21], [1.18, 14.15, 16.89], [1.18, 10.88, 17.01], [3.55, 13.16, 18.51], [3.55, 9.89, 18.63], [1.18, 15.88, 19.24], [1.14, 11.62, 20.98], [3.44, 13.73, 21.67], [3.58, 8.88, 21.77], [1.1, 14.62, 23.21], [1.26, 9.83, 23.49], [3.47, 11.79, 24.15], [3.75, 1.94, 44.67], [3.32, 4.61, 44.67], [2.57, 6.06, 43.88], [4.5, 3.39, 43.89], [0.88, 5.04, 43.28], [1.46, 2.37, 43.28], [3.81, 3.5, 42.21], [3.26, 6.17, 42.21], [2.25, 2.44, 41.56], [0.09, 5.11, 41.56], [0.88, 1.31, 40.8], [1.46, 3.98, 40.79], [3.84, 5.11, 39.79], [3.23, 2.44, 39.79], [2.35, 3.99, 39.05], [4.72, 1.32, 39.05], [0.89, 2.85, 38.3], [1.45, 5.52, 38.3], [3.82, 1.34, 37.32], [3.26, 4.01, 37.32], [2.35, 5.56, 36.57], [4.72, 2.88, 36.57], [0.89, 4.42, 35.82], [1.45, 1.75, 35.82], [3.82, 2.91, 34.84], [3.26, 5.58, 34.84], [2.35, 1.78, 34.1], [4.72, 4.45, 34.1], [0.89, 5.99, 33.35], [1.45, 3.32, 33.35], [3.82, 4.48, 32.37], [3.26, 1.81, 32.37], [2.35, 3.35, 31.62], [4.72, 6.02, 31.62], [0.86, 2.24, 30.88], [1.47, 4.9, 30.86], [3.82, 6.02, 29.87], [3.24, 3.37, 29.87], [2.4, 4.88, 29.08], [4.63, 2.28, 29.11], [0.88, 3.83, 28.4], [1.47, 6.54, 28.47], [3.79, 2.27, 27.41], [3.26, 4.98, 27.4], [2.17, 6.69, 26.8], [0.13, 3.99, 26.67], [1.0, 5.39, 26.06], [1.35, 2.67, 25.95], [3.75, 12.62, 44.67], [3.32, 15.3, 44.67], [2.57, 0.72, 43.88], [4.5, 14.07, 43.89], [0.88, 15.72, 43.28], [1.46, 13.05, 43.28], [3.81, 14.18, 42.21], [3.26, 0.83, 42.21], [2.25, 13.12, 41.56], [0.09, 15.79, 41.56], [0.88, 11.99, 40.8], [1.46, 14.66, 40.79], [3.84, 15.79, 39.79], [3.23, 13.12, 39.79], [2.35, 14.67, 39.05], [4.72, 12.0, 39.05], [0.89, 13.53, 38.3], [1.45, 0.18, 38.3], [3.82, 12.02, 37.32], [3.26, 14.7, 37.32], [2.35, 0.22, 36.57], [4.72, 13.57, 36.57], [0.89, 15.1, 35.82], [1.45, 12.43, 35.82], [3.82, 13.59, 34.84], [3.26, 0.24, 34.84], [2.35, 12.46, 34.1], [4.72, 15.13, 34.1], [0.89, 0.65, 33.35], [1.45, 14.0, 33.35], [3.82, 15.16, 32.37], [3.26, 12.49, 32.37], [2.35, 14.03, 31.62], [4.72, 0.68, 31.62], [0.87, 12.91, 30.86], [1.49, 15.59, 30.87], [3.83, 0.7, 29.87], [3.25, 14.03, 29.87], [2.47, 15.57, 29.16], [4.67, 12.89, 29.08], [0.87, 14.55, 28.47], [1.44, 1.16, 28.5], [3.82, 12.99, 27.4], [3.22, 15.65, 27.37], [2.16, 1.3, 26.87], [0.17, 14.7, 26.81], [0.95, 0.08, 25.98], [1.34, 13.4, 26.06], [3.75, 7.28, 44.67], [3.32, 9.95, 44.67], [2.57, 11.4, 43.88], [4.5, 8.73, 43.89], [0.88, 10.38, 43.28], [1.46, 7.71, 43.28], [3.81, 8.84, 42.21], [3.26, 11.51, 42.21], [2.25, 7.78, 41.56], [0.09, 10.45, 41.56], [0.88, 6.65, 40.8], [1.46, 9.32, 40.79], [3.84, 10.45, 39.79], [3.23, 7.78, 39.79], [2.35, 9.33, 39.05], [4.72, 6.66, 39.05], [0.89, 8.19, 38.3], [1.45, 10.87, 38.3], [3.82, 6.68, 37.32], [3.26, 9.36, 37.32], [2.35, 10.9, 36.57], [4.72, 8.22, 36.57], [0.89, 9.76, 35.82], [1.45, 7.09, 35.82], [3.82, 8.25, 34.84], [3.26, 10.92, 34.84], [2.35, 7.12, 34.1], [4.72, 9.79, 34.1], [0.89, 11.33, 33.35], [1.45, 8.66, 33.35], [3.82, 9.82, 32.37], [3.26, 7.15, 32.37], [2.35, 8.69, 31.62], [4.72, 11.36, 31.62], [0.85, 7.58, 30.87], [1.48, 10.25, 30.87], [3.83, 11.38, 29.87], [3.24, 8.71, 29.87], [2.44, 10.29, 29.11], [4.6, 7.55, 29.16], [0.9, 9.17, 28.5], [1.46, 11.84, 28.4], [3.85, 7.64, 27.37], [3.29, 10.28, 27.41], [2.21, 12.0, 26.67], [0.18, 9.32, 26.87], [0.99, 10.68, 25.95], [1.39, 8.09, 25.98]], "relaxed_positions_A": [[3.55, 15.86, 6.53], [1.19, 6.07, 7.47], [1.18, 2.74, 7.17], [3.55, 4.97, 8.95], [3.54, 1.81, 8.78], [1.18, 7.79, 9.73], [1.18, 3.86, 11.42], [3.55, 5.88, 12.1], [3.55, 1.14, 12.22], [1.18, 6.87, 13.72], [1.18, 2.13, 13.85], [3.55, 4.15, 14.53], [3.55, 0.14, 16.21], [1.18, 6.14, 16.89], [1.18, 2.87, 17.01], [3.55, 5.14, 18.51], [3.55, 1.88, 18.63], [1.18, 7.86, 19.27], [1.2, 3.61, 21.0], [3.64, 5.76, 21.62], [3.51, 0.89, 21.79], [1.25, 6.61, 23.2], [1.09, 1.85, 23.44], [3.62, 3.81, 24.17], [3.55, 7.85, 6.53], [1.19, 14.08, 7.47], [1.18, 10.75, 7.17], [3.55, 12.98, 8.95], [3.54, 9.82, 8.78], [1.18, 15.8, 9.73], [1.18, 11.87, 11.42], [3.55, 13.89, 12.1], [3.55, 9.15, 12.22], [1.18, 14.88, 13.72], [1.18, 10.14, 13.85], [3.55, 12.16, 14.53], [3.55, 8.15, 16.21], [1.18, 14.15, 16.89], [1.18, 10.88, 17.01], [3.55, 13.16, 18.51], [3.55, 9.89, 18.63], [1.18, 15.87, 19.27], [1.15, 11.62, 21.0], [3.45, 13.77, 21.62], [3.58, 8.9, 21.8], [1.1, 14.62, 23.2], [1.26, 9.86, 23.44], [3.46, 11.82, 24.17], [3.76, 1.95, 44.67], [3.32, 4.62, 44.67], [2.57, 6.06, 43.89], [4.5, 3.39, 43.89], [0.88, 5.04, 43.28], [1.46, 2.37, 43.28], [3.82, 3.51, 42.21], [3.26, 6.18, 42.21], [2.26, 2.44, 41.56], [0.09, 5.12, 41.56], [0.88, 1.31, 40.8], [1.46, 3.98, 40.8], [3.85, 5.11, 39.79], [3.23, 2.44, 39.8], [2.36, 3.99, 39.05], [4.72, 1.32, 39.05], [0.89, 2.86, 38.3], [1.45, 5.53, 38.3], [3.82, 1.35, 37.32], [3.26, 4.02, 37.32], [2.36, 5.56, 36.57], [4.72, 2.89, 36.58], [0.89, 4.42, 35.83], [1.45, 1.76, 35.83], [3.82, 2.91, 34.85], [3.26, 5.59, 34.85], [2.36, 1.79, 34.1], [4.72, 4.45, 34.1], [0.89, 5.99, 33.35], [1.45, 3.32, 33.35], [3.82, 4.48, 32.37], [3.26, 1.81, 32.37], [2.36, 3.35, 31.62], [4.72, 6.02, 31.62], [0.86, 2.25, 30.89], [1.47, 4.91, 30.87], [3.83, 6.03, 29.88], [3.24, 3.37, 29.88], [2.39, 4.89, 29.08], [4.64, 2.3, 29.12], [0.87, 3.85, 28.41], [1.48, 6.55, 28.47], [3.79, 2.27, 27.42], [3.26, 4.98, 27.41], [2.19, 6.7, 26.8], [0.12, 4.0, 26.64], [1.01, 5.4, 26.08], [1.34, 2.68, 25.97], [3.76, 12.63, 44.67], [3.32, 15.3, 44.67], [2.57, 0.72, 43.89], [4.5, 14.07, 43.89], [0.88, 15.72, 43.28], [1.46, 13.05, 43.28], [3.82, 14.19, 42.21], [3.26, 0.84, 42.21], [2.26, 13.13, 41.56], [0.09, 15.8, 41.56], [0.88, 11.99, 40.8], [1.46, 14.66, 40.8], [3.85, 15.79, 39.79], [3.23, 13.12, 39.8], [2.36, 14.67, 39.05], [4.72, 12.0, 39.05], [0.89, 13.54, 38.3], [1.45, 0.19, 38.3], [3.82, 12.03, 37.32], [3.26, 14.7, 37.32], [2.36, 0.22, 36.57], [4.72, 13.57, 36.58], [0.89, 15.11, 35.83], [1.45, 12.44, 35.83], [3.82, 13.59, 34.85], [3.26, 0.24, 34.85], [2.36, 12.47, 34.1], [4.72, 15.14, 34.1], [0.89, 0.65, 33.35], [1.45, 14.0, 33.35], [3.82, 15.16, 32.37], [3.26, 12.49, 32.37], [2.36, 14.03, 31.62], [4.72, 0.68, 31.62], [0.87, 12.92, 30.87], [1.49, 15.6, 30.88], [3.84, 0.7, 29.88], [3.25, 14.04, 29.88], [2.47, 15.58, 29.17], [4.69, 12.9, 29.08], [0.86, 14.56, 28.47], [1.45, 1.19, 28.5], [3.82, 12.99, 27.41], [3.22, 15.65, 27.38], [2.17, 1.32, 26.86], [0.16, 14.71, 26.8], [0.96, 0.08, 26.0], [1.33, 13.41, 26.08], [3.76, 7.29, 44.67], [3.32, 9.96, 44.67], [2.57, 11.4, 43.89], [4.5, 8.73, 43.89], [0.88, 10.38, 43.28], [1.46, 7.71, 43.28], [3.82, 8.85, 42.21], [3.26, 11.52, 42.21], [2.26, 7.79, 41.56], [0.09, 10.46, 41.56], [0.88, 6.65, 40.8], [1.46, 9.32, 40.8], [3.85, 10.45, 39.79], [3.23, 7.78, 39.8], [2.36, 9.33, 39.05], [4.72, 6.66, 39.05], [0.89, 8.2, 38.3], [1.45, 10.87, 38.3], [3.82, 6.69, 37.32], [3.26, 9.36, 37.32], [2.36, 10.9, 36.57], [4.72, 8.23, 36.58], [0.89, 9.76, 35.83], [1.45, 7.1, 35.83], [3.82, 8.25, 34.85], [3.26, 10.93, 34.85], [2.36, 7.13, 34.1], [4.72, 9.8, 34.1], [0.89, 11.33, 33.35], [1.45, 8.66, 33.35], [3.82, 9.82, 32.37], [3.26, 7.15, 32.37], [2.36, 8.69, 31.62], [4.72, 11.36, 31.62], [0.86, 7.59, 30.88], [1.48, 10.26, 30.89], [3.84, 11.39, 29.88], [3.24, 8.71, 29.88], [2.44, 10.31, 29.11], [4.61, 7.57, 29.16], [0.89, 9.2, 28.5], [1.47, 11.86, 28.41], [3.86, 7.64, 27.38], [3.28, 10.28, 27.42], [2.23, 12.01, 26.64], [0.18, 9.33, 26.86], [1.01, 10.69, 25.97], [1.39, 8.09, 25.99]], "largest_force_eV_per_A": 0.057}, "notes_on_the_results": {"warnings": ["The comparison with measurements had no search of the whole zone, and took every spin–orbit shift from r²SCAN, so it doesn't test how the edges of PbBr₂ are found here."]}, "run_times": ["structure search with the learned potential PET-MAD and D3 (192 atoms): 435 s on 16 vCPUs (AMD EPYC).", "r²SCAN+rVV10 potentials and edges of a bulk crystal in our DFT code, 2 runs (6 to 12 atoms): 4 to 5 s each on 16 vCPUs (AMD EPYC).", "HSE06 band edges of a bulk crystal in our DFT code, 2 runs (6 to 12 atoms): 6 to 11 s each on 16 vCPUs (AMD EPYC).", "r²SCAN+rVV10 relaxation of a slab in our DFT code, 3 runs (48 to 192 atoms): 114 to 972 s each on 16 vCPUs (Intel Xeon).", "r²SCAN+rVV10 single point of a slab in our DFT code, 3 runs (48 to 192 atoms): 92 to 539 s each on 16 vCPUs (Intel Xeon).", "HSE06 band edges of PbBr₂, at listed points and over the zone, in our DFT code (12 atoms): 16 s on 16 vCPUs (AMD EPYC).", "HSE06 band edges of PbBr₂ over the zone, without and with spin–orbit coupling, each started from r²SCAN, in our DFT code (12 atoms): 86 s on 16 vCPUs (Intel Xeon).", "HSE06 band edges of TiO₂, at listed points and over the zone, in our DFT code (6 atoms): 10 s on 16 vCPUs (AMD EPYC)."]}